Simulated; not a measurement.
{"formula": "RaPtCm2O5", "space_group": "P4/mbm", "property": "Bader charges", "method": {"name": "r²SCAN, with Bader's analysis of the density", "program": "our DFT code", "known_error": "In our tests on over 100 crystals, our DFT code's and VASP's mean charges of an element differed by 0.01 e in the median, and by about 0.3 e at most, in perchlorates, where our DFT code's match a calculation with all the electrons."}, "notes": ["Sites are numbered by element in the order of the structure's list, and are given only where an element's atoms differ by 0.05 e or more.", "A Bader charge is not an oxidation state: in a salt it's usually smaller, and in an alloy it also counts how the atoms share the space.", "Our own script averages the atoms' charges, and gives any maximum of the density on a bond between two like atoms of a non-metal or metalloid to those atoms.", "The values leave out spin–orbit coupling.", "The remaining notes are on the crystal's structure and ground state.", "Nearly all the compounds of Cm and Ra from which the hull is built are copies of like elements' compounds, so a missing competing phase is likelier than usual.", "The gap in r²SCAN is typically 20 to 30% too narrow, by our tests.", "With spin–orbit coupling a gap in r²SCAN is usually too narrow, so it needn't be nearer the real one than the gap without.", "r²SCAN can choose the wrong magnetic order, or give one to a crystal that really has none."], "caution": "The crystal's structure or ground state is in some doubt; see the notes after the results.", "structure": {"cell": {"a": 6.763, "c": 5.973}, "sites": [["Ra", "2a", 0, 0, 0], ["Pt", "2d", 0, 0.5, 0], ["Cm", "4h", 0.1745, 0.6745, 0.5], ["O", "2b", 0, 0, 0.5], ["O", "8k", 0.3614, 0.8614, 0.2558]], "relaxed_in": "r²SCAN", "starting_structure": "a guess, made by putting other elements into another crystal's structure, with its cell estimated from like compounds, by learned potentials and a fit to DFT's volumes"}, "values": {"mean_charges_e": {"Ra": 1.58, "Pt": 0.69, "Cm": 2.06, "O": -1.28}, "charges_of_unlike_sites_e": {"O1": -1.4, "O2": -1.25}, "mean_basin_volumes_Å3": {"Ra": 25.1, "Pt": 18.4, "Cm": 16.2, "O": 12.1}}, "ground_state": {"method": "r²SCAN", "program": "our DFT code", "energy_above_hull_meV_per_atom": 0, "magnetic_order": "antiferromagnetic"}, "notes_on_the_results": {"notes": ["The remaining notes are on the crystal's structure and ground state.", "The ground state's band edges weren't searched for again with spin–orbit coupling, so its gap with that may be too wide."]}, "run_times": {"this_property": ["Our DFT code, r²SCAN single point with Bader charges (36 atoms, 64 k-points, spin-polarised): 35 s on 16 vCPUs (Intel Xeon)."]}}